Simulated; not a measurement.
{"material": "Pnma La₂S₃(101) on R-3m Ca₂PI(10-14)", "family": "junctions of semiconductors and insulators", "design": {"substrate": "Ca2PI", "film": "La2S3", "fit": 1}, "method": "Our DFT code. r²SCAN+rVV10 with PAW at 480 eV and a dipole correction, on two stoichiometric slabs that meet at one interface, in vacuum. A metal's slab is about 12 Å thick, and another's about 18 to 22 Å, or less in the densest crystals. The learned potential PET-MAD, with D3, thins the strained film, relaxes each slab's far face, and searches the placings of a few stored endings. It moves a magnetic metal, and some other magnets, only as a whole, and those thin as a usual metal does. For up to three pairs of endings, DFT then relaxes up to 6 Å on each side of the interface, with the rest of the film rigid, and the same atoms of each slab alone. The values are those of the pair with the highest work of separation less the cost of its two cuts, which is the potential's less what the bare slabs gain in DFT. Band edges are the unstrained bulk crystals' in HSE06, plus spin–orbit shifts from r²SCAN in VASP where an element is as heavy as Cu (in a magnet, only with Se, Br, Te or I). They are lined up by the atoms' potentials in each slab's middle, and followed to the interface along any field there. Where a metal's carriers enter r²SCAN's own bands, they are read just behind the relaxed atoms. The crystals were relaxed once beforehand in VASP's r²SCAN+rVV10, and PET-MAD ranked their faces.", "check_against_measurements": {"summary": "The valence offsets were compared with published measurements on 103 pairs, whatever face was measured, and the conduction offsets on 40, many of them derived from measured gaps. They were 0.91 and 0.93 eV off (root mean square). Half of the valence offsets were within 0.38 eV, but 19 missed by over 1 eV, and the worst by 3.9 eV. Sorted afterwards, those with a face that is said to be made neutral by a partly filled plane, or with a warning of a field, did no better than predicting no change, and those with a gap of over 6 eV were about 1.2 eV off. The work and the dipole are unchecked. About a fifth of the library was added after this comparison: most of its magnets, ordered alloys and semimetals, every crystal of over 24 atoms, and those with Pr, Nd or a noble gas.", "properties": {"valence offset": {"bar": "missed, with a mean error in a change of 0.92 eV, against a bar of 0.35 and 1.76 for predicting no change", "least_change_taken_as_resolved": "0.95 eV"}, "conduction offset": {"bar": "missed, with a mean error in a change of 0.70 eV, against a bar of 0.35 and 1.42 for predicting no change", "least_change_taken_as_resolved": "0.95 eV"}}}, "known_limit": "Our DFT code often warns that a k-mesh, which is shifted off Γ, lacks the crystal's symmetry. For 107 bulk crystals with that warning, the HSE06 gaps were within 0.1 eV of VASP's. Its effect on the slabs is untested.", "no_result": "The band edges of bulk La₂S₃ couldn't be calculated, so no DFT was run on the interface. The electrons did not reach self-consistency.", "run_times": ["structure search with the learned potential PET-MAD and D3 (128 atoms): 191 s on 16 vCPUs (AMD EPYC).", "r²SCAN+rVV10 potentials and edges of a bulk crystal in our DFT code, 2 runs (4 to 20 atoms): 6 to 9 s each on 16 vCPUs (AMD EPYC).", "HSE06 band edges of a bulk crystal in our DFT code (4 atoms): 7 s on 16 vCPUs (AMD EPYC).", "HSE06 band edges of a bulk crystal in our DFT code (20 atoms): 6 s on 60 vCPUs (AMD EPYC)."]}